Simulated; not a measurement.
{"material": "Pm-3m Cu₃Au(100) on Pbca ZnAs(100)", "family": "metals on semiconductors and insulators", "design": {"substrate": "ZnAs", "film": "Cu3Au", "fit": 1}, "method": "One abrupt interface between two stoichiometric slabs in vacuum, at 0 K, with the film strained to the substrate. Indices are on the axes of each space group's standard setting. Each crystal was relaxed beforehand in r²SCAN+rVV10 in VASP. The learned potential PET-MAD ranked its faces and endings, and with D3 chose the arrangement, and but for magnetic metals and some other magnets set the film's thinning and inner displacements and each slab's far face, which DFT holds as they are. r²SCAN+rVV10 in our DFT code (PAW, 480 eV, dipole correction) relaxed up to 6 Å on each side of the interface, and the same atoms of each slab alone, for up to three pairs of endings. The values are those of the pair with the highest work of separation less the cost of its two cuts, which is the potential's less what the bare slabs gain in DFT. Band edges are those of the unstrained bulk crystals in HSE06, plus any spin–orbit shift, lined up by the atoms' potentials in each slab's middle, and followed to the interface along any field there. The spin–orbit shifts of ZnAs are from r²SCAN in VASP.", "check_against_measurements": {"summary": "The barriers were compared with published measurements on 249 pairs, whatever face was measured and with a pair's two barriers related by its measured gap, and were 0.45 eV off for electrons and 0.53 for holes (root mean square), with the largest misses on wide gaps. Their differences between two substrates under one metal beat predicting none, though for electrons only narrowly without the gaps of over 5 eV, but those between two metals on one substrate didn't: they were 0.44 eV off against 0.38, though 70% of those measured at 0.2 eV or more had the right sign. The works were compared with those of 62 pairs, mostly from liquid drops on ceramics or glass and then raised by 28% (the median by which the solid metals' calculated surface energies exceed their liquids' measured surface tensions), and were 0.76 J/m² too high on average, most of all on nitrides, SiC and diamond, and their differences were worse than predicting none (1.04 against 0.54 J/m²). The dipole is unchecked. Where two metals' barriers were calculated to differ by 0.65 eV or more, the measured difference was typically a third of that, so a ranking of metals is the calculation's, and may not hold in real contacts. The 25 electron barriers that were calculated at 0.6 eV or less, with 1.5 eV or more for holes, were 0.5 eV too low on average. About a fifth of the library was added after this comparison: most of its magnets, ordered alloys and semimetals, every crystal of over 24 atoms, and those with Pr, Nd or a noble gas. Eleven electron barriers with those metals, seven of them Cr's, were then 0.77 eV off, or 0.43 without Cr on BN, which was 2.2 eV too low. Three more were stopped unfinished.", "properties": {"electron barrier": {"bar": "missed, with an error in a change of substrate of 0.63 eV, against a bar of 0.40 and 1.31 for predicting no change", "least_change_taken_as_resolved": "0.65 eV"}, "hole barrier": {"bar": "missed, with an error in a change of substrate of 0.80 eV, against a bar of 0.40 and 1.71 for predicting no change", "least_change_taken_as_resolved": "0.8 eV"}}, "failed": {"a barrier's change between two metals on one substrate": "an error of 0.44 eV, against a bar of 0.40 and 0.38 for predicting no change", "work of separation": "an error in a change of 1.04 J/m², against a bar of 0.45 and 0.54 for predicting no change"}}, "known_limit": "Against measurements of liquid metals on crystals with a gap, this method's works of separation did worse than predicting no change. They are those of ideal, clean faces, and can be many times the measured ones, above all on diamond, SiC and nitrides.", "warnings": ["Nothing tests how far the two crystals would react in time, or whether this interface could be grown. Other faces, endings or oxygen contents can give very different values."], "caution": "Some of these results are doubtful; see the notes after them.", "substrate": {"formula": "ZnAs", "space_group": "Pbca", "lattice_lengths_A": [5.661, 7.215, 7.531], "face": "(100)", "cells_in_the_ending": 1, "outer_planes_before_relaxing": "As₂, Zn₂ at 0.6 Å, Zn₂ at 1.0 Å, As₂ at 1.6 Å", "on_the_relaxed_bare_face": "each element's outermost atom lies at a depth of 0.0 Å for As and 1.1 Å for Zn", "hse06_gap_eV": 0.91, "r2scan_rvv10_gap_without_spin_orbit_coupling_eV": 0.78, "spin_orbit_coupling_included": true, "bare_ionisation_energy_eV": 5.19, "bare_electron_affinity_eV": 4.28}, "film": {"formula": "Cu3Au", "space_group": "Pm-3m", "lattice_lengths_A": [3.726, 3.726, 3.726], "face": "(100)", "cells_in_the_ending": 1, "outer_planes_before_relaxing": "Cu₂, CuAu at 1.9 Å", "on_the_relaxed_bare_face": "each element's outermost atom lies at a depth of 0.0 Å for Cu and 1.9 Å for Au", "note": "The lattice lengths are the unstrained crystal's, and the bare levels the strained film's.", "bare_work_function_eV": 4.6}, "fit": "4 cells of Cu₃Au(100) on 1 of ZnAs(100), with [001] along [010], in 54.3 Å² and 128 atoms; the film is strained by +1.1% and −3.2% in the plane and +1.6% along its normal", "values": {"electron_barrier_eV": 0.74, "hole_barrier_eV": 0.17, "work_of_separation_J_per_m2": 1.91, "shortest_distance_across_A": 2.36, "interface_dipole_eV": -0.42}, "standard_errors": {}, "definitions": {"electron_barrier_eV": "The substrate's conduction edge less the Fermi level.", "hole_barrier_eV": "The Fermi level less the substrate's valence edge.", "work_of_separation_J_per_m2": "The energy to part the interface into two relaxed slabs, with the film still strained.", "shortest_distance_across_A": "The shortest distance between an atom of the substrate and one of the film.", "interface_dipole_eV": "How far joining raises the film's levels against the substrate's, from where a common vacuum level puts them."}, "search": ["the learned potential PET-MAD, with D3's dispersion, relaxed 32 placings of 2 pairs of endings, and has a work of separation of 2.18 J/m² for this one", "ZnAs ends, before relaxing and in one cell of its face, in As₂, Zn₂ at 0.6 Å, Zn₂ at 1.0 Å, As₂ at 1.6 Å", "Cu₃Au ends, before relaxing and in one cell of its face, in Cu₂, CuAu at 1.9 Å"], "other_endings": ["in the same DFT with Cu₃Au ending in CuAu, Cu₂ at 1.9 Å, which ranks 0.53 J/m² behind: electron barrier 0.72 eV, hole barrier 0.19 eV, dipole −0.10 eV and work of separation 1.38 J/m², with a bare work function of 4.90 eV for Cu₃Au and Cu–As nearest across (its joined cell's furthest atom, of Zn, moved 0.44 Å)"], "bonding": "shortest distance across 2.36 Å (Cu–As, the film's atom first); contacts within 1.17 times their covalent radii and 0.7 Å of both atoms' shortest: Cu–As 11.0 per nm² at 2.36–2.47 Å, Cu–Zn 22.1 per nm² at 2.38–2.95 Å", "structure": {"cell_A": [[7.215, 0.0, 0.0], [0.0, 7.531, 0.0], [0.0, 0.0, 50.4]], "symbols": "As As Zn Zn Zn Zn As As As As Zn Zn Zn Zn As As As As Zn Zn Zn Zn As As As As Zn Zn Zn Zn As As As As Zn Zn Zn Zn As As As As Zn Zn Zn Zn As As As As Zn Zn Zn Zn As As As As Zn Zn Zn Zn As As Cu Au Cu Cu Cu Au Cu Cu Cu Au Cu Cu Cu Au Cu Cu Cu Au Cu Cu Cu Au Cu Cu Cu Au Cu Cu Cu Au Cu Cu Cu Au Cu Cu Cu Au Cu Cu Cu Au Cu Cu Cu Au Cu Cu Cu Au Cu Cu Cu Au Cu Cu Cu Au Cu Cu Cu Au Cu Cu", "substrate_atoms": 64, "positions_from_the_learned_potential_A": [[4.18, 4.56, 7.06], [6.65, 0.8, 7.06], [0.92, 2.31, 8.16], [2.69, 6.08, 8.16], [6.12, 4.93, 8.46], [4.72, 1.16, 8.47], [3.15, 3.08, 8.74], [0.46, 6.85, 8.74], [4.13, 6.82, 10.12], [6.7, 3.06, 10.12], [0.83, 0.99, 10.75], [2.78, 4.75, 10.74], [6.38, 6.52, 11.07], [4.44, 2.76, 11.08], [3.08, 0.78, 11.71], [0.54, 4.55, 11.71], [4.14, 4.53, 12.95], [6.68, 0.76, 12.95], [0.84, 2.76, 13.51], [2.77, 6.53, 13.51], [6.38, 4.77, 13.95], [4.44, 1.0, 13.95], [3.07, 3.0, 14.5], [0.53, 6.77, 14.5], [4.14, 6.77, 15.78], [6.68, 3.0, 15.78], [0.84, 1.0, 16.34], [2.77, 4.77, 16.34], [6.38, 6.53, 16.78], [4.44, 2.76, 16.78], [3.07, 0.76, 17.33], [0.53, 4.53, 17.33], [4.14, 4.53, 18.61], [6.68, 0.76, 18.61], [0.84, 2.76, 19.17], [2.77, 6.53, 19.17], [6.38, 4.77, 19.61], [4.44, 1.0, 19.61], [3.07, 3.0, 20.16], [0.53, 6.77, 20.16], [4.14, 6.77, 21.44], [6.68, 3.0, 21.44], [0.84, 1.0, 22.0], [2.77, 4.77, 22.0], [6.38, 6.53, 22.44], [4.44, 2.76, 22.44], [3.07, 0.76, 22.99], [0.53, 4.53, 22.99], [4.09, 4.52, 24.29], [6.7, 0.78, 24.26], [0.93, 2.76, 24.79], [2.72, 6.54, 24.82], [6.34, 4.85, 25.14], [4.46, 1.07, 25.19], [3.12, 2.99, 25.91], [0.49, 6.78, 25.85], [4.06, 6.72, 27.01], [6.76, 3.04, 26.95], [0.55, 0.97, 27.76], [3.18, 4.57, 27.94], [6.2, 6.57, 28.08], [4.81, 2.6, 28.26], [2.93, 0.77, 28.47], [0.67, 4.64, 28.37], [7.12, 4.24, 43.19], [5.31, 6.13, 43.34], [7.12, 6.13, 41.45], [5.31, 4.25, 41.44], [7.12, 4.25, 39.57], [5.32, 6.13, 39.57], [7.12, 6.13, 37.7], [5.32, 4.25, 37.7], [7.12, 4.25, 35.81], [5.32, 6.13, 35.81], [7.12, 6.12, 33.92], [5.32, 4.25, 33.94], [7.13, 4.28, 32.14], [5.25, 6.14, 32.01], [7.01, 5.83, 30.2], [4.83, 4.36, 30.07], [3.51, 4.24, 43.19], [1.71, 6.13, 43.34], [3.51, 6.13, 41.45], [1.7, 4.25, 41.44], [3.51, 4.25, 39.57], [1.71, 6.13, 39.57], [3.51, 6.13, 37.7], [1.71, 4.25, 37.7], [3.51, 4.25, 35.81], [1.71, 6.13, 35.81], [3.5, 6.14, 33.93], [1.7, 4.24, 33.93], [3.51, 4.21, 32.19], [1.73, 6.14, 32.0], [3.52, 6.54, 30.05], [2.13, 4.25, 30.19], [7.12, 0.48, 43.19], [5.31, 2.36, 43.34], [7.12, 2.37, 41.45], [5.31, 0.48, 41.44], [7.12, 0.48, 39.57], [5.32, 2.36, 39.57], [7.12, 2.36, 37.7], [5.32, 0.48, 37.7], [7.12, 0.48, 35.81], [5.32, 2.36, 35.81], [7.13, 2.37, 33.94], [5.3, 0.49, 33.94], [7.1, 0.44, 32.19], [5.4, 2.38, 32.0], [7.08, 2.87, 29.98], [5.83, 0.6, 30.04], [3.51, 0.48, 43.19], [1.71, 2.36, 43.34], [3.51, 2.37, 41.45], [1.7, 0.48, 41.44], [3.51, 0.48, 39.57], [1.71, 2.36, 39.57], [3.51, 2.36, 37.7], [1.71, 0.48, 37.7], [3.51, 0.48, 35.81], [1.71, 2.36, 35.81], [3.52, 2.35, 33.91], [1.72, 0.48, 33.93], [3.52, 0.52, 32.12], [1.66, 2.34, 31.98], [3.59, 2.18, 30.24], [1.19, 0.46, 30.12]], "relaxed_positions_A": [[4.18, 4.56, 7.06], [6.65, 0.8, 7.06], [0.92, 2.31, 8.16], [2.69, 6.08, 8.16], [6.12, 4.93, 8.46], [4.72, 1.16, 8.47], [3.15, 3.08, 8.74], [0.46, 6.85, 8.74], [4.13, 6.82, 10.12], [6.7, 3.06, 10.12], [0.83, 0.99, 10.75], [2.78, 4.75, 10.74], [6.38, 6.52, 11.07], [4.44, 2.76, 11.08], [3.08, 0.78, 11.71], [0.54, 4.55, 11.71], [4.14, 4.53, 12.95], [6.68, 0.76, 12.95], [0.84, 2.76, 13.51], [2.77, 6.53, 13.51], [6.38, 4.77, 13.95], [4.44, 1.0, 13.95], [3.07, 3.0, 14.5], [0.53, 6.77, 14.5], [4.14, 6.77, 15.78], [6.68, 3.0, 15.78], [0.84, 1.0, 16.34], [2.77, 4.77, 16.34], [6.38, 6.53, 16.78], [4.44, 2.76, 16.78], [3.07, 0.76, 17.33], [0.53, 4.53, 17.33], [4.14, 4.53, 18.61], [6.68, 0.76, 18.61], [0.84, 2.76, 19.17], [2.77, 6.53, 19.17], [6.38, 4.77, 19.61], [4.44, 1.0, 19.61], [3.07, 3.0, 20.16], [0.53, 6.77, 20.16], [4.14, 6.77, 21.44], [6.68, 3.0, 21.44], [0.84, 1.0, 22.0], [2.77, 4.77, 22.0], [6.38, 6.53, 22.44], [4.44, 2.76, 22.44], [3.07, 0.76, 22.99], [0.53, 4.53, 22.99], [4.09, 4.53, 24.28], [6.7, 0.78, 24.26], [0.93, 2.76, 24.8], [2.72, 6.54, 24.82], [6.35, 4.86, 25.15], [4.46, 1.07, 25.21], [3.13, 3.02, 25.91], [0.48, 6.8, 25.88], [4.06, 6.72, 26.98], [6.74, 3.02, 26.91], [0.48, 0.98, 27.87], [3.18, 4.61, 27.96], [6.2, 6.51, 28.06], [4.79, 2.61, 28.23], [2.92, 0.74, 28.48], [0.66, 4.55, 28.42], [7.12, 4.24, 43.24], [5.32, 6.12, 43.39], [7.12, 6.13, 41.5], [5.32, 4.24, 41.49], [7.13, 4.24, 39.62], [5.32, 6.12, 39.61], [7.13, 6.12, 37.75], [5.32, 4.24, 37.75], [7.13, 4.24, 35.86], [5.32, 6.12, 35.86], [7.12, 6.12, 33.96], [5.34, 4.25, 33.98], [7.13, 4.28, 32.16], [5.26, 6.15, 32.04], [7.01, 5.82, 30.23], [4.8, 4.36, 30.07], [3.51, 4.24, 43.24], [1.71, 6.12, 43.39], [3.51, 6.13, 41.5], [1.71, 4.24, 41.49], [3.52, 4.24, 39.62], [1.71, 6.12, 39.61], [3.52, 6.12, 37.75], [1.71, 4.24, 37.75], [3.52, 4.24, 35.86], [1.71, 6.12, 35.86], [3.51, 6.13, 33.97], [1.71, 4.24, 33.98], [3.53, 4.21, 32.22], [1.73, 6.13, 32.04], [3.53, 6.56, 30.09], [2.16, 4.24, 30.23], [7.12, 0.47, 43.24], [5.32, 2.36, 43.39], [7.12, 2.36, 41.5], [5.32, 0.48, 41.49], [7.13, 0.48, 39.62], [5.32, 2.36, 39.61], [7.13, 2.36, 37.75], [5.32, 0.48, 37.75], [7.13, 0.48, 35.86], [5.32, 2.36, 35.86], [7.13, 2.36, 33.98], [5.29, 0.48, 33.98], [7.1, 0.44, 32.22], [5.4, 2.37, 32.04], [7.06, 2.88, 30.05], [5.88, 0.61, 30.02], [3.51, 0.47, 43.24], [1.71, 2.36, 43.39], [3.51, 2.36, 41.5], [1.71, 0.48, 41.49], [3.52, 0.48, 39.62], [1.71, 2.36, 39.61], [3.52, 2.36, 37.75], [1.71, 0.48, 37.75], [3.52, 0.48, 35.86], [1.71, 2.36, 35.86], [3.52, 2.36, 33.95], [1.72, 0.48, 33.98], [3.51, 0.51, 32.15], [1.67, 2.34, 32.03], [3.61, 2.14, 30.26], [1.23, 0.45, 30.18]], "largest_force_eV_per_A": 0.019}, "notes_on_the_results": {"warnings": ["The comparison with measurements had no search of the whole zone, and took every spin–orbit shift from r²SCAN, so it doesn't test how the edges of ZnAs are found here."]}, "run_times": ["structure search with the learned potential PET-MAD and D3 (128 atoms): 167 s on 16 vCPUs (Intel Xeon).", "r²SCAN+rVV10 potentials and edges of a bulk crystal in our DFT code (16 atoms): 7 s on 16 vCPUs (AMD EPYC).", "HSE06 band edges of a bulk crystal in our DFT code (16 atoms): 13 s on 16 vCPUs (AMD EPYC).", "r²SCAN+rVV10 relaxation of a slab in our DFT code, 5 runs (64 to 128 atoms): 22 to 608 s each on 16 vCPUs (AMD EPYC, Intel Xeon).", "r²SCAN+rVV10 single point of a slab in our DFT code, 5 runs (64 to 128 atoms): 87 to 1,078 s each on 16 vCPUs (Intel Xeon).", "HSE06 band edges of ZnAs, at listed points and over the zone, in our DFT code (16 atoms): 15 s on 16 vCPUs (AMD EPYC)."]}